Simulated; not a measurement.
{"series": "Wet etching by HF₂⁻ with NH₄⁺, with 3 further water molecules: Ge–SiH₃, with H or SiH₃ on the centre", "what_changes": "the number of SiH₃ groups on the centre", "about": "These values are gathered from the members' own records, and the series may have further members that aren't given here. A pair of members is compared in the methods that have both. The methods disagree on it if two put it in opposite orders, each by more than any stated margin, and it's otherwise too close to tell if one is within that margin. Signs are counted likewise. A percentage is null where the mean size is within the margin. Agreement between methods doesn't show that they're right.", "quantities": [{"quantity": "the free-energy barrier at 25 °C, in kJ/mol, as the largest rise from the separate reactants, their complex or an intermediate", "methods_and_checks": ["Each cluster is a free molecule, whose name gives the bond that breaks after a dash, or as atoms 1 and 2 of its SMILES, and one step's rate isn't a film's etch rate. The functionals' values are def2-TZVPD single points by PySCF 2.15.1, in SMD water unless another continuum is named, on B3LYP-D4's structures, which a learned potential proposed, and with B3LYP-D4's vibrations. Any CCSD(T) is Psi4 1.11's DLPNO, with MP2's correction to the basis limit and ωB97M-V's solvation. The separate reactants are the cluster alone, and the etchant with its waters, each at 1 mol/L but for water, which is pure. Every method's barrier is along the path whose top is the lowest found by ωB97M-V, though it may start from a minimum beside that path, and every method's highest free energy is on that same path, which needn't be the lowest by the other methods. These calculations missed their check against measurements. ωB97M-V's barriers are 13 kJ/mol (17%) off on average for molecules in water, and order 49 of 53 clearly different pairs rightly, but its differences are about as far off as the measured ones are large. Against films' etch rates it's 27 kJ/mol (30%) off for Si, Ge and their compounds, and 44 (54%) too low for metals' oxides. It orders only 24 of 35 clear pairs of films rightly, and wrongly makes nitride faster than silica in dilute HF, and Ge slower than Si in H₂O₂.", "The etchant's parts start together, and the cost of bringing them together from a dilute bath is left out."], "members": [{"member": "GeH₃–SiH₃", "note": "Direct. Its zero leaves out the coming together of HF₂⁻ and NH₄⁺ from a dilute bath, whose free energy is +11 kJ/mol by ωB97M-V at 1 mol/L, from three waters round each.", "ωB97M-V": 161.5, "PBE0-D3(BJ)": 163.0, "r²SCAN-D4": 158.0, "LC-ωPBE-D3(BJ)": 172.0, "ωB97M-V in C-PCM": 170.5}, {"member": "GeH₂(SiH₃)–SiH₃", "note": "Direct. Its zero leaves out the coming together of HF₂⁻ and NH₄⁺ from a dilute bath, whose free energy is +11 kJ/mol by ωB97M-V at 1 mol/L, from three waters round each.", "ωB97M-V": 165.0, "PBE0-D3(BJ)": 165.9, "r²SCAN-D4": 163.1, "LC-ωPBE-D3(BJ)": 175.3, "ωB97M-V in C-PCM": 171.2}, {"member": "GeH(SiH₃)₂–SiH₃", "note": "Direct. Its zero leaves out the coming together of HF₂⁻ and NH₄⁺ from a dilute bath, whose free energy is +11 kJ/mol by ωB97M-V at 1 mol/L, from three waters round each.", "ωB97M-V": 175.0, "PBE0-D3(BJ)": 180.0, "r²SCAN-D4": 173.2, "LC-ωPBE-D3(BJ)": 186.0, "ωB97M-V in C-PCM": 182.1}, {"member": "Ge(SiH₃)₃–SiH₃", "note": "Direct. Its zero leaves out the coming together of HF₂⁻ and NH₄⁺ from a dilute bath, whose free energy is +11 kJ/mol by ωB97M-V at 1 mol/L, from three waters round each.", "ωB97M-V": 183.2, "PBE0-D3(BJ)": 191.2, "r²SCAN-D4": 182.4, "LC-ωPBE-D3(BJ)": 196.4, "ωB97M-V in C-PCM": 191.5}], "agreement": {"margin": 4.0, "all methods": {"on_each_member's_sign": {"agree": 4, "disagree": 0}, "on_each_pair's_order": {"agree": 5, "disagree": 0, "too_close_to_tell": 1}}, "PBE0-D3(BJ) against ωB97M-V": {"on_each_member's_sign": {"agree": 4, "disagree": 0}, "on_each_pair's_order": {"agree": 5, "disagree": 0, "too_close_to_tell": 1}, "mean_difference": 3.85, "mean_absolute_difference_as_percent_of_the_mean_size": 2.2, "mean_absolute_difference_in_changes_between_members_as_percent_of_their_mean_size": 33.0}, "r²SCAN-D4 against ωB97M-V": {"on_each_member's_sign": {"agree": 4, "disagree": 0}, "on_each_pair's_order": {"agree": 5, "disagree": 0, "too_close_to_tell": 1}, "mean_difference": -2.0, "mean_absolute_difference_as_percent_of_the_mean_size": 1.2, "mean_absolute_difference_in_changes_between_members_as_percent_of_their_mean_size": 10.9}, "LC-ωPBE-D3(BJ) against ωB97M-V": {"on_each_member's_sign": {"agree": 4, "disagree": 0}, "on_each_pair's_order": {"agree": 5, "disagree": 0, "too_close_to_tell": 1}, "mean_difference": 11.3, "mean_absolute_difference_as_percent_of_the_mean_size": 6.6, "mean_absolute_difference_in_changes_between_members_as_percent_of_their_mean_size": 12.3}, "ωB97M-V in C-PCM against ωB97M-V": {"on_each_member's_sign": {"agree": 4, "disagree": 0}, "on_each_pair's_order": {"agree": 5, "disagree": 0, "too_close_to_tell": 1}, "mean_difference": 7.65, "mean_absolute_difference_as_percent_of_the_mean_size": 4.5, "mean_absolute_difference_in_changes_between_members_as_percent_of_their_mean_size": 12.8}}}, {"quantity": "the path's highest free energy above the separate reactants at 25 °C, in kJ/mol", "methods_and_checks": ["Each cluster is a free molecule, whose name gives the bond that breaks after a dash, or as atoms 1 and 2 of its SMILES, and one step's rate isn't a film's etch rate. The functionals' values are def2-TZVPD single points by PySCF 2.15.1, in SMD water unless another continuum is named, on B3LYP-D4's structures, which a learned potential proposed, and with B3LYP-D4's vibrations. Any CCSD(T) is Psi4 1.11's DLPNO, with MP2's correction to the basis limit and ωB97M-V's solvation. The separate reactants are the cluster alone, and the etchant with its waters, each at 1 mol/L but for water, which is pure. Every method's barrier is along the path whose top is the lowest found by ωB97M-V, though it may start from a minimum beside that path, and every method's highest free energy is on that same path, which needn't be the lowest by the other methods. These calculations missed their check against measurements. ωB97M-V's barriers are 13 kJ/mol (17%) off on average for molecules in water, and order 49 of 53 clearly different pairs rightly, but its differences are about as far off as the measured ones are large. Against films' etch rates it's 27 kJ/mol (30%) off for Si, Ge and their compounds, and 44 (54%) too low for metals' oxides. It orders only 24 of 35 clear pairs of films rightly, and wrongly makes nitride faster than silica in dilute HF, and Ge slower than Si in H₂O₂.", "The etchant's parts start together, and the cost of bringing them together from a dilute bath is left out."], "members": [{"member": "GeH₃–SiH₃", "ωB97M-V": 161.5, "PBE0-D3(BJ)": 163.0, "r²SCAN-D4": 158.0, "LC-ωPBE-D3(BJ)": 172.0, "ωB97M-V in C-PCM": 170.5}, {"member": "GeH₂(SiH₃)–SiH₃", "ωB97M-V": 165.0, "PBE0-D3(BJ)": 165.9, "r²SCAN-D4": 163.1, "LC-ωPBE-D3(BJ)": 175.3, "ωB97M-V in C-PCM": 171.2}, {"member": "GeH(SiH₃)₂–SiH₃", "ωB97M-V": 175.0, "PBE0-D3(BJ)": 180.0, "r²SCAN-D4": 173.2, "LC-ωPBE-D3(BJ)": 186.0, "ωB97M-V in C-PCM": 182.1}, {"member": "Ge(SiH₃)₃–SiH₃", "ωB97M-V": 183.2, "PBE0-D3(BJ)": 191.2, "r²SCAN-D4": 182.4, "LC-ωPBE-D3(BJ)": 196.4, "ωB97M-V in C-PCM": 191.5}], "agreement": {"margin": 4.0, "all methods": {"on_each_member's_sign": {"agree": 4, "disagree": 0}, "on_each_pair's_order": {"agree": 5, "disagree": 0, "too_close_to_tell": 1}}, "PBE0-D3(BJ) against ωB97M-V": {"on_each_member's_sign": {"agree": 4, "disagree": 0}, "on_each_pair's_order": {"agree": 5, "disagree": 0, "too_close_to_tell": 1}, "mean_difference": 3.85, "mean_absolute_difference_as_percent_of_the_mean_size": 2.2, "mean_absolute_difference_in_changes_between_members_as_percent_of_their_mean_size": 33.0}, "r²SCAN-D4 against ωB97M-V": {"on_each_member's_sign": {"agree": 4, "disagree": 0}, "on_each_pair's_order": {"agree": 5, "disagree": 0, "too_close_to_tell": 1}, "mean_difference": -2.0, "mean_absolute_difference_as_percent_of_the_mean_size": 1.2, "mean_absolute_difference_in_changes_between_members_as_percent_of_their_mean_size": 10.9}, "LC-ωPBE-D3(BJ) against ωB97M-V": {"on_each_member's_sign": {"agree": 4, "disagree": 0}, "on_each_pair's_order": {"agree": 5, "disagree": 0, "too_close_to_tell": 1}, "mean_difference": 11.3, "mean_absolute_difference_as_percent_of_the_mean_size": 6.6, "mean_absolute_difference_in_changes_between_members_as_percent_of_their_mean_size": 12.3}, "ωB97M-V in C-PCM against ωB97M-V": {"on_each_member's_sign": {"agree": 4, "disagree": 0}, "on_each_pair's_order": {"agree": 5, "disagree": 0, "too_close_to_tell": 1}, "mean_difference": 7.65, "mean_absolute_difference_as_percent_of_the_mean_size": 4.5, "mean_absolute_difference_in_changes_between_members_as_percent_of_their_mean_size": 12.8}}}]}